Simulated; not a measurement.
{"formula": "Fr2AgCmCl6", "space_group": "Fm-3m", "property": "phonon spectrum", "method": {"name": "harmonic phonons by finite displacements in r²SCAN+rVV10", "program": "The DFT code for the forces and phonopy 4.13 for the interpolation, with our own scripts for the force constants and sums", "known_error": "In our tests of r²SCAN on magnetic insulators, mostly with a U, the highest optical frequency at Γ, without any longitudinal shift, was typically 1% from the measured one and at worst 35% (17 crystals), and the entropy, which lacks the spins' part, up to 22% too low (4)."}, "notes": ["The force constants are from frozen waves at 3 distinct wavevectors, on a superlattice that is at least 15 Å across.", "The LO–TO splitting is from Born charges and ε∞ found by perturbation theory with PBEsol+U, on the crystal as relaxed in PBEsol+U, with a U of 4 eV on Cm, so the longitudinal modes and the highest frequency are less sure than the rest.", "The sums over the modes are given whether or not the crystal survives to each temperature, and leave out anharmonicity, thermal expansion and the spins' part.", "An instability between the calculated wavevectors could be missed, as could a weak one to a uniform strain.", "The Debye temperature is that of a Debye spectrum with the same mean frequency, and can lie far from the usual one, which rests on the sound waves.", "The dispersion's lines are in the reciprocal axes of the conventional cell, and run from Γ up to the wave that doubles the primitive cell. A point with * is interpolated, which is least sure for the lowest branches, and can make a real mode imaginary. At ζ = 0 the longitudinal modes have their shift for that direction.", "The vibrations are calculated without spin–orbit coupling, which can shift them with such heavy atoms.", "We haven't tested the vibrations of any compound of Np, Pu, Am or Cm against measurement.", "The remaining notes are on the crystal's structure and ground state.", "Nearly all the compounds of Cm and Fr from which the hull is built are copies of like elements' compounds, so a missing competing phase is likelier than usual.", "The gap of a halide in r²SCAN+rVV10 is typically 25 to 35% too narrow, by our tests.", "With spin–orbit coupling a gap in r²SCAN+rVV10 is usually too narrow, so it needn't be nearer the real one than the gap without.", "r²SCAN+rVV10 can choose the wrong magnetic order, or give one to a crystal that really has none."], "caution": "The crystal's structure or ground state is in some doubt; see the notes after the results.", "values": {"has_imaginary_modes": false, "highest_frequency_cm-1": 296, "optical_frequencies_at_gamma_cm-1": [35, 35, 35, 37, 37, 37, 43, 43, 43, 74, 74, 74, 75, 75, 75, 104, 104, 104, 116, 116, 116, 222, 222, 239, 239, 239, 296], "frequencies_at_zone_boundary_cm-1": {"L": [28, 28, 34, 34, 37, 40, 53, 53, 55, 60, 60, 63, 70, 74, 74, 77, 81, 81, 96, 96, 108, 108, 117, 121, 212, 212, 246, 246, 284, 285], "X": [30, 30, 33, 33, 35, 38, 40, 42, 42, 47, 75, 75, 75, 75, 80, 84, 84, 90, 100, 100, 103, 103, 115, 125, 222, 239, 239, 240, 266, 284]}, "dispersion_cm-1": {"(ζ, 0, 0)": {"ζ = 0": [0, 0, 0, 35, 35, 35, 37, 37, 37, 43, 43, 43, 74, 74, 75, 75, 75, 93, 104, 104, 116, 116, 116, 118, 222, 222, 239, 239, 270, 296], "ζ = 1/2*": [20, 20, 36, 36, 36, 36, 36, 42, 42, 54, 54, 63, 75, 75, 75, 78, 80, 80, 104, 104, 111, 111, 115, 121, 222, 225, 239, 239, 271, 292], "ζ = 1": [30, 30, 33, 33, 35, 38, 40, 42, 42, 47, 75, 75, 75, 75, 80, 84, 84, 90, 100, 100, 103, 103, 115, 125, 222, 239, 239, 240, 266, 284]}, "(ζ, ζ, 0)": {"ζ = 0": [0, 0, 0, 35, 35, 35, 37, 37, 37, 43, 43, 43, 74, 74, 75, 75, 75, 93, 104, 104, 116, 116, 116, 118, 222, 222, 239, 239, 270, 296], "ζ = 1/2*": [27, 27, 34, 35, 38, 39, 42, 52, 53, 58, 59, 66, 71, 74, 76, 80, 81, 86, 90, 103, 106, 110, 119, 119, 212, 224, 239, 246, 278, 288], "ζ = 1": [30, 30, 33, 33, 35, 38, 40, 42, 42, 47, 75, 75, 75, 75, 80, 84, 84, 90, 100, 100, 103, 103, 115, 125, 222, 239, 239, 240, 266, 284]}, "(ζ, ζ, ζ)": {"ζ = 0": [0, 0, 0, 35, 35, 35, 37, 37, 37, 43, 43, 43, 74, 74, 75, 75, 75, 93, 104, 104, 116, 116, 116, 118, 222, 222, 239, 239, 270, 296], "ζ = 1/4*": [19, 19, 33, 36, 36, 37, 43, 44, 44, 50, 51, 51, 71, 73, 73, 81, 81, 88, 98, 98, 114, 114, 117, 120, 216, 216, 243, 243, 274, 293], "ζ = 1/2": [28, 28, 34, 34, 37, 40, 53, 53, 55, 60, 60, 63, 70, 74, 74, 77, 81, 81, 96, 96, 108, 108, 117, 121, 212, 212, 246, 246, 284, 285]}}, "density_of_states": {"bin_width_cm-1": 20, "percent_of_modes": [1, 19, 16, 16, 12, 14, 2, 0, 0, 0, 4, 5, 5, 3, 4]}, "mean_frequency_cm-1": 104, "mean_frequency_by_element_cm-1": {"Fr": 37, "Ag": 75, "Cm": 87, "Cl": 134}, "debye_temperature_of_the_mean_frequency_K": 200, "widest_gap_cm-1": 87, "branch_groups": [{"branches": 24, "range_cm-1": [0, 125], "kinetic_energy_percent": {"Cl": 52, "Fr": 25, "Ag": 12, "Cm": 11}}, {"branches": 4, "range_cm-1": [212, 246], "kinetic_energy_percent": {"Cl": 92}}, {"branches": 2, "range_cm-1": [266, 296], "kinetic_energy_percent": {"Cl": 96}}], "zero_point_energy_meV_per_atom": 19.4, "vibrational_free_energy_meV_per_atom": {"50 K": 17, "100 K": 7, "200 K": -26, "298 K": -71, "600 K": -253, "1000 K": -555}, "vibrational_entropy_J_per_K_mol_atoms": {"50 K": 11.8, "100 K": 24.0, "200 K": 39.2, "298 K": 48.7, "600 K": 65.9, "1000 K": 78.5}, "isochoric_heat_capacity_J_per_K_mol_atoms": {"50 K": 14.6, "100 K": 20.1, "200 K": 23.3, "298 K": 24.2, "600 K": 24.7, "1000 K": 24.9}, "isochoric_specific_heat_at_298_K_J_per_g_K": 0.238, "mean_on_site_force_constant_N_per_m": {"Fr": 20, "Ag": 41, "Cm": 166, "Cl": 51}, "rms_displacement_along_one_axis_at_298_K_Å": {"Fr": 0.17, "Ag": 0.14, "Cm": 0.116, "Cl": 0.184}, "rms_displacement_along_one_axis_at_0_K_Å": {"Fr": 0.047, "Ag": 0.049, "Cm": 0.035, "Cl": 0.072}}, "structure": {"cell": {"a": 10.779}, "sites": [["Fr", "8c", 0.25, 0.25, 0.25], ["Ag", "4a", 0, 0, 0], ["Cm", "4b", 0.5, 0.5, 0.5], ["Cl", "24e", 0.2509, 0, 0]], "relaxed_in": "r²SCAN+rVV10", "starting_structure": "a guess, made by putting other elements into another crystal's structure, with its cell estimated from like compounds, by learned potentials and a fit to DFT's volumes"}, "ground_state": {"method": "r²SCAN+rVV10", "program": "dft", "energy_above_hull_meV_per_atom": 0, "magnetic_order": "ferromagnetic", "kind_of_order_is_decided_in_this_method": false}, "notes_on_the_results": {"notes": ["The optical frequencies at Γ are without the shift of the longitudinal modes, which takes none above the highest.", "The zone's boundary is listed only where a wave doubles the cell. The softest mode there has 72% of its kinetic energy on Fr, 15% on Cm and 13% on Cl, and moves the atoms mostly across the wavevector. Fr moves furthest.", "The forces are those of its calculated ferromagnetic order at 0 K.", "The remaining notes are on the crystal's structure and ground state.", "The magnetic order is undecided, since the lowest states are too close to rank with confidence. The spins lie 7.6 Å or more apart and hardly couple, so they would be paramagnetic at all but the lowest temperatures."]}, "run_times": {"this_property": ["r²SCAN+rVV10 single point (10 atoms, 4×4×4 k-mesh, spin-polarised): 3.6 min on 4 vCPUs (Intel Xeon).", "r²SCAN+rVV10 single point, 12 runs (spin-polarised): from 2.7 min (10 atoms, 4×4×4 k-mesh) to 14 min (20 atoms, 32 k-points) on 16 vCPUs, summing to 96 min.", "PBEsol+U single point, 2 runs (10 atoms, spin-polarised): 16 s (3×3×3 k-mesh) and 21 s (5×5×5 k-mesh) on 4 vCPUs (Intel Xeon).", "PBEsol+U relaxation (10 atoms, 3×3×3 k-mesh, spin-polarised, 5 steps): 35 s on 4 vCPUs (Intel Xeon).", "PBEsol+U single point with band energies, 6 runs (10 atoms, 5×5×5 k-mesh, spin-polarised): from 15 s (bands at 15 k-points) to 40 s (bands at 21 k-points) on 4 vCPUs (Intel Xeon), summing to 2.8 min.", "PBEsol+U DFPT permittivity and Born charges with their ground state (10 atoms, 3×3×3 k-mesh, 4×4×4 k-mesh for the field's response in a reduced basis, spin-polarised): 4.4 min on 4 vCPUs (Intel Xeon).", "phonopy, phonon spectrum and thermal properties from given force constants (10 atoms): 2 s on 4 vCPUs (Intel Xeon).", "phonopy, phonon density of states from given force constants (10 atoms): 2 s on 4 vCPUs (Intel Xeon).", "phonopy, phonon dispersion from given force constants (10 atoms): 1 s on 4 vCPUs (AMD EPYC).", "Together these used 26 vCPU-hours."]}}